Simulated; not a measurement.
{"formula": "AcSI", "space_group": "R-3m", "property": "orbital make-up of the electronic states", "method": {"name": "r²SCAN+rVV10, with Löwdin's projections of the states", "program": "our DFT code", "known_error": "In our tests on 61 crystals, our DFT code and VASP agreed within 0.05 eV on a centre and 1 point on a share nine times in ten, but another choice of orbitals often changes a share by 10 to 60% of itself, and typically moves a centre by 0.1 eV, or by 0.3 for an early metal's d and 0.7 for a metal's p."}, "notes": ["Our DFT code projects the states on free atoms' orbitals, made orthogonal by Löwdin's method, and our own script averages over energy, so counts and shares are approximate.", "A shell's centre is the mean energy of the middle 80% of its filled states, over all its element's atoms, and its marks are the means around their 10% and 90% points. Its count includes its share of the bonds, so a formally empty shell has one too.", "Energies are from the valence-band top, and states are counted down to −12 eV, or −17 for Ac 6d, S 3p and I 5p. A shell may have gaps between its marks, so its centre is a mean and needn't be a level. Weight in a distant band can pull a mark far out, and the centre too.", "The shares of the highest filled and the lowest empty state are means over any states that are degenerate with them. Those within 0.3 eV can differ, since a flatter band nearby can outweigh that state.", "The rest of the states lies in shells that aren't named, such as most elements' outer s, or in no orbital, as between the atoms. Most metals' empty p shells aren't projected on, so their neighbours' counts and shares take in part of that weight.", "The d shell of Ac is wide enough to take in part of the neighbours' states, so its weight in the filled states can be too high.", "The f shell of Ac is empty in the free atom, so its count is mixed in from other states, and its weight in the filled states depends much on the projection.", "r²SCAN puts the empty f levels of Ac too low, so their share of the lowest empty states can be too high.", "These states are calculated without spin–orbit coupling, which would split I 5p.", "The remaining notes are on the crystal's structure and ground state.", "The gap in r²SCAN+rVV10 is typically 20 to 30% too narrow, by our tests."], "values": {"filled_shells": {"Ac 6d": {"electrons_per_atom": 1.7, "centre_eV": null, "lower_mark_eV": null, "upper_mark_eV": -0.8}, "Ac 5f": {"electrons_per_atom": 0.5, "centre_eV": -2.13, "lower_mark_eV": -10.7, "upper_mark_eV": -0.4}, "S 3p": {"electrons_per_atom": 4.6, "centre_eV": -1.37, "lower_mark_eV": -2.8, "upper_mark_eV": -0.3}, "I 5p": {"electrons_per_atom": 5.3, "centre_eV": -1.35, "lower_mark_eV": -2.3, "upper_mark_eV": -0.5}}, "shares_within_0.3_eV_of_the_valence_band_top_percent": {"S 3p": 60, "I 5p": 29, "Ac 6d": 4, "Ac 5f": 4, "the rest": 2}, "shares_within_0.3_eV_of_the_conduction_band_bottom_percent": {"Ac 6d": 71, "Ac 5f": 10, "S 3p": 7, "I 5p": 3, "the rest": 9}, "shares_of_the_highest_filled_state_percent": {"S 3p": 51, "I 5p": 38, "Ac 5f": 6, "Ac 6d": 3, "the rest": 2}, "shares_of_the_lowest_empty_state_percent": {"Ac 6d": 75, "Ac 5f": 10, "S 3p": 6, "I 5p": 5, "the rest": 4}}, "structure": {"cell": {"a": 4.888, "c": 33.155}, "sites": [["Ac", "6c", 0, 0, 0.1098], ["S", "6c", 0, 0, 0.1995], ["I", "6c", 0, 0, 0.3821]], "relaxed_in": "r²SCAN+rVV10", "starting_structure": "a guess, made by putting other elements into another crystal's structure, and relaxing or resizing it with learned potentials"}, "ground_state": {"method": "r²SCAN+rVV10", "program": "our DFT code", "energy_above_hull_meV_per_atom": 20, "magnetic_order": "none"}, "notes_on_the_results": {"notes": ["Part of Ac 6d lies far down, among the s bands, which pull its lower mark down to −11.2 eV, and can pull its centre too, which comes out at −3.09 eV, so neither is given as a value.", "The remaining notes are on the crystal's structure and ground state.", "The crystal lies 20 meV per atom above another structure of this formula, one built by analogy with a form of LaSI, in space group Pbca."]}, "run_times": {"this_property": ["Our DFT code, r²SCAN+rVV10 single point with density of states (6 atoms, 6×6×6 k-mesh, 13×13×13 k-mesh for the density of states): 33 s on 16 vCPUs (Intel Xeon)."]}}